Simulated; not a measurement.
{"property": "local vibrational modes of a defect", "host": "4H-SiC", "formula": "SiC", "defect": "an interstitial H paired with an interstitial N", "symbol": "H_i–N_i", "charge": "0", "space_group_of_the_host": "P6_3mc", "series": ["Local modes of an interstitial H paired with another defect, in 4H-SiC", "Local modes of H_i–N_i in 4H-SiC, by charge", "Local modes of H_i–N_i(0) across hosts"], "method": "Every value is calculated by DFT, and not measured, in the plane-wave PAW program VASP 6.6.1, and is in the meta-GGA r²SCAN unless it's under another method's name. The cell has 96 sites, on the lattice of r²SCAN in our DFT code, with one mean-value k-point, a cutoff of 500 eV and the PAW files C_GW_new, H_GW, N_GW_new and Si. Each run began with a rough one in PBEsol. The form and spin that it starts from were the lowest at this charge in HSE06, in a search of many sites, shapes and spins in our DFT code, on an earlier build, in which this charge is stable for some Fermi levels. That leaves out states whose carrier spreads into the host's bands. Such a search misses a lower form in about 4% of cases. r²SCAN relaxed that start, and moved each light atom (H#1 and N#2) by ±0.02 Å along three axes. The other force constants began as the perfect supercell's in r²SCAN, with guessed springs for new bonds. Those that a local mode needs were then calculated, by further moves along it, until at least 95% of it lay along calculated moves. That analysis is by our own code. To compare methods, the screened hybrid HSE06 and the GGAs PBEsol and RPBE were each set to relax the defect in that cell, and to move it there along the highest of those modes, up to three (only the highest of a degenerate set), allowing for a small change in their shape. All keep that one lattice. Each method's own would change its values. A stretch's anharmonic levels solve Schrödinger's equation on r²SCAN's curve along that mode alone. That leaves out its coupling to bends, rotation and the neighbours' own motion, which matters most for H between two atoms or in a strong hydrogen bond. There is no dispersion term, spin–orbit coupling, temperature or zero-point expansion of the lattice.", "lab_check": "For modes of H, r²SCAN passed a check against 43 measured lines, mostly stretches, in Si, Ge, III–V and II–VI compounds and oxides. Taking the anharmonic fundamental where one is given, it was 3.3% off on average and 12% at worst, and its changes between defects in one host were 15% off, with the right sign in all 61 that were over 3%. Ten of those stretches have only a harmonic value, which was 5% too high on average. With the same anharmonic shifts, HSE06 was about 4% off (mostly too high), PBEsol 6% (mostly too low) and RPBE 3%. For modes of heavier atoms, r²SCAN passed a check against 45 measured lines in semiconductors, with none in an oxide. It found no mode for one. Its harmonic values of the rest were 2.0% off on average and 9% at worst, and its changes between defects in one host were 8% off, with the right sign in 269 of the 270 that were over 3%. HSE06 was about 2% off, and PBEsol and RPBE 3 to 4% too low. Over both H and heavier atoms, 45 isotope shifts were 4.6% off. Most of the measured lines were read in abstracts, reviews and tables, and no mode in a gap of the host's bands was among them.", "known_error": "In 95 defects in oxides, nitrides and other crystals with wide gaps, a cell of about twice this size changed local modes by 0.5% on average and 2.6% at most, but for one that relaxed otherwise. A 2×2×2 k-mesh changed those of about 120 defects by 0.2% on average and 3% at most. Harder PAW files at 950 eV changed 115 defects' modes by 0.5% on average and 7% at most. Moving every atom changed three defects' by at most 0.2%. A mode near a band's edge can count as local in one cell and not in another, and one can be missed if it's weakly localised, above all in a gap, or if it lies mostly on a displaced neighbour. Under 1,000 cm⁻¹ HSE06's values, which come from its forces, are now and then rough. ", "definitions": "A local mode here lies outside the perfect crystal's phonon bands (over 1% above their top, or in a gap and 2.5% clear of them), and has at least 30% of its kinetic energy on the light atoms and their neighbours. The defect's other atoms may have modes of their own, which are given apart, and only where they were calculated and lie over 2% above the bands. The point group is that of the atoms within about 3 Å of the defect, to 0.05 Å. Modes that it makes degenerate are given as one, at their mean, since the cell's shape and its k-points can split them, and can lower the point group too. Wavenumbers are harmonic unless they're called anharmonic, and are for each element's commonest isotope. Whether a mode shows in infrared absorption or Raman scattering isn't calculated. A light atom's force constants and own wavenumbers are with every other atom held, along its three principal axes, and aren't lines of a spectrum. Its quartiles are those of the wavenumbers among which its kinetic energy along that axis is shared once all atoms move. Inside the host's bands these are rough, since they rest mostly on the perfect crystal's force constants, and are no sharp lines. A small v is a vacancy.", "structure_in_r²SCAN": {"shape": "One H lies between the sites, with 1 C at 1.09 Å. One N lies 0.76 Å from a 4-fold site of C, with 1 C at 1.41 Å and 2 Si at 1.69 Å. Those two atoms are 2.00 Å apart. Of the host's other atoms, these have drawn apart: C–Si from 1.88 to 2.68 Å.", "point_group": "Cs", "atoms_Å": {"H#1": "0.000 0.000 0.000", "N#2": "1.726 0.988 0.254", "C#3": "0.612 0.351 0.835", "Si#4": "1.351 0.773 -1.378", "Si#5": "2.910 1.675 1.252", "Si#6": "1.089 -1.286 1.449", "Si#7": "-0.567 1.581 1.451", "C#8": "2.708 1.561 3.144"}, "largest_force_left_eV/Å": 0.01}, "electrons_in_r²SCAN": {"net_spin_μB": 0, "least_gap_within_one_spin_at_the_k_point_eV": 2.48, "energies_of_other_net_spins_above_it_unrelaxed_eV": {"2 μB": 2.66}}, "top_of_the_host's_phonon_bands_in_r²SCAN": "956 cm⁻¹, from the force constants of a perfect cell of 160 sites. Those lack the long-range field of the longest longitudinal optical waves, which may lie higher, or in a gap. Without that field a gap among the optical bands can also close, and a mode in it then isn't listed.", "local_modes": [{"r²SCAN_wavenumber_cm⁻¹": 2965, "degeneracy": 1, "lies": "210% above the host's phonon bands", "motion": "It mainly stretches C#3–H#1.", "shares_of_its_kinetic_energy": {"H#1": 0.93, "C#3": 0.07}, "moves_for_a_longest_of_1": {"H#1": "-0.58 -0.33 -0.74", "C#3": "0.04 0.02 0.06"}, "changes_of_bonds_with_those_moves": {"H#1–C#3": 1.08}, "direction_of_H#1's_move": "42° from the c axis", "isotopes_in_r²SCAN": [{"change": "D in place of H at H#1", "wavenumber_cm⁻¹": 2169, "shift_cm⁻¹": -795.7, "ratio_of_H's_to_D's": 1.367}, {"change": "¹³C in place of ¹²C at C#3", "wavenumber_cm⁻¹": 2957, "shift_cm⁻¹": -7.6}], "anharmonic_in_r²SCAN": {"fundamental_cm⁻¹": 2822, "change_from_the_harmonic_%": -4.8, "first_overtone_cm⁻¹": 5500, "fundamental_with_D_cm⁻¹": 2093, "ratio_of_H's_to_D's": 1.348, "change_in_C#3–H#1_in_Å_and_energy_in_eV": ["-0.281 2.218", "-0.141 0.400", "0.000 0.000", "0.141 0.226", "0.281 0.695", "0.422 1.223"]}, "by_method_cm⁻¹": {"r²SCAN": 2965, "HSE06": 2973, "PBEsol": 2812, "RPBE": 2863}, "methods'_range_as_%_of_their_mean": 5.5}, {"r²SCAN_wavenumber_cm⁻¹": 1525, "degeneracy": 1, "lies": "59% above the host's phonon bands", "motion": "H#1 moves across its bond to C#3: a bend, or wag.", "shares_of_its_kinetic_energy": {"H#1": 0.88, "N#2": 0.08, "C#3": 0.03}, "moves_for_a_longest_of_1": {"H#1": "0.67 0.37 -0.64", "N#2": "-0.06 -0.04 -0.04", "C#3": "0.01 0.00 0.05"}, "direction_of_H#1's_move": "50° from the c axis", "isotopes_in_r²SCAN": [{"change": "D in place of H at H#1", "no_value": "It then mixes with other modes, or no longer counts as local."}, {"change": "¹⁵N in place of ¹⁴N at N#2", "wavenumber_cm⁻¹": 1521, "shift_cm⁻¹": -3.9}, {"change": "¹³C in place of ¹²C at C#3", "wavenumber_cm⁻¹": 1523, "shift_cm⁻¹": -1.7}], "by_method_cm⁻¹": {"r²SCAN": 1525, "HSE06": 1517, "PBEsol": 1439, "RPBE": 1469}, "methods'_range_as_%_of_their_mean": 5.8}, {"r²SCAN_wavenumber_cm⁻¹": 1292, "degeneracy": 1, "lies": "35% above the host's phonon bands", "motion": "It mainly stretches C#3–N#2.", "shares_of_its_kinetic_energy": {"N#2": 0.49, "C#3": 0.48}, "moves_for_a_longest_of_1": {"H#1": "0.31 0.17 -0.48", "N#2": "0.78 0.45 -0.24", "C#3": "-0.78 -0.43 0.46", "Si#5": "-0.06 -0.03 -0.05"}, "changes_of_bonds_with_those_moves": {"N#2–C#3": 1.92, "N#2–Si#5": -0.67}, "direction_of_N#2's_move": "75° from the c axis", "isotopes_in_r²SCAN": [{"change": "¹⁵N in place of ¹⁴N at N#2", "wavenumber_cm⁻¹": 1271, "shift_cm⁻¹": -21.0}, {"change": "¹³C in place of ¹²C at C#3", "wavenumber_cm⁻¹": 1268, "shift_cm⁻¹": -23.8}], "by_method_cm⁻¹": {"r²SCAN": 1292, "HSE06": 1326, "PBEsol": 1284, "RPBE": 1273}, "methods'_range_as_%_of_their_mean": 4.1}, {"r²SCAN_wavenumber_cm⁻¹": 1122, "degeneracy": 1, "lies": "17% above the host's phonon bands", "motion": "H#1 moves across its bond to C#3: a bend, or wag.", "shares_of_its_kinetic_energy": {"H#1": 0.77, "C#3": 0.19}, "moves_for_a_longest_of_1": {"H#1": "-0.49 0.87 0.00", "C#3": "0.07 -0.12 0.00"}, "direction_of_H#1's_move": "90° from the c axis", "isotopes_in_r²SCAN": [{"change": "D in place of H at H#1", "no_value": "It then mixes with other modes, or no longer counts as local."}, {"change": "¹³C in place of ¹²C at C#3", "wavenumber_cm⁻¹": 1115, "shift_cm⁻¹": -7.0}]}, {"r²SCAN_wavenumber_cm⁻¹": 1052, "degeneracy": 1, "lies": "10% above the host's phonon bands", "shares_of_its_kinetic_energy": {"N#2": 0.68, "Si#4": 0.11, "Si#5": 0.07, "H#1": 0.05, "C#3": 0.04}, "moves_for_a_longest_of_1": {"H#1": "0.68 0.34 -0.65", "N#2": "0.31 0.18 0.89", "C#3": "0.18 0.07 -0.12", "Si#4": "-0.09 -0.05 -0.25", "Si#5": "-0.14 -0.08 -0.14"}, "changes_of_bonds_with_those_moves": {"N#2–C#3": -0.27, "N#2–Si#4": 1.22, "N#2–Si#5": -1.02}, "direction_of_N#2's_move": "22° from the c axis", "isotopes_in_r²SCAN": [{"change": "D in place of H at H#1", "wavenumber_cm⁻¹": 993, "shift_cm⁻¹": -58.5, "ratio_of_H's_to_D's": 1.059}, {"change": "¹⁵N in place of ¹⁴N at N#2", "wavenumber_cm⁻¹": 1028, "shift_cm⁻¹": -24.0}]}, {"r²SCAN_wavenumber_cm⁻¹": 992, "degeneracy": 1, "lies": "4% above the host's phonon bands, but so near them that the longest longitudinal optical waves, which the cell lacks, may reach it", "shares_of_its_kinetic_energy": {"C#3": 0.56, "H#1": 0.17, "Si#7": 0.1, "Si#6": 0.1}, "moves_for_a_longest_of_1": {"H#1": "-0.49 0.87 0.00", "C#3": "-0.26 0.47 0.00", "Si#6": "0.07 -0.11 0.06", "Si#7": "0.06 -0.11 -0.06"}, "isotopes_in_r²SCAN": [{"change": "D in place of H at H#1", "no_value": "It then mixes with other modes, or no longer counts as local."}, {"change": "¹³C in place of ¹²C at C#3", "wavenumber_cm⁻¹": 970, "shift_cm⁻¹": -22.5}]}, {"r²SCAN_wavenumber_cm⁻¹": 693, "degeneracy": 1, "lies": "in the gap between the host's phonon bands, from 627 to 740 cm⁻¹", "shares_of_its_kinetic_energy": {"C#8": 0.24, "C#3": 0.21, "N#2": 0.09, "Si#4": 0.08, "Si#6": 0.05, "Si#7": 0.05, "H#1": 0.02}, "moves_for_a_longest_of_1": {"H#1": "-0.23 -0.14 0.95", "N#2": "-0.40 -0.23 0.31", "C#3": "-0.17 -0.10 0.91", "Si#4": "0.02 0.02 -0.38", "Si#5": "0.13 0.08 0.03", "Si#6": "-0.04 0.26 -0.16", "Si#7": "0.21 -0.16 -0.16", "C#8": "0.69 0.38 0.62"}, "changes_of_bonds_with_those_moves": {"N#2–Si#4": 0.55, "N#2–Si#5": 0.33}, "isotopes_in_r²SCAN": [{"change": "¹⁵N in place of ¹⁴N at N#2", "wavenumber_cm⁻¹": 691, "shift_cm⁻¹": -2.2}]}, {"r²SCAN_wavenumber_cm⁻¹": 651, "degeneracy": 1, "lies": "in the gap between the host's phonon bands, from 627 to 740 cm⁻¹", "motion": "It's mostly a motion of other atoms, with under a tenth of its kinetic energy on H#1 and N#2.", "shares_of_its_kinetic_energy": {"Si#5": 0.16, "C#3": 0.11, "Si#4": 0.07, "Si#7": 0.07, "Si#6": 0.07, "C#8": 0.02}, "moves_for_a_longest_of_1": {"H#1": "-0.42 -0.13 -0.88", "N#2": "-0.12 -0.09 0.05", "C#3": "-0.64 -0.37 -0.68", "Si#4": "-0.15 -0.09 -0.51", "Si#5": "0.56 0.43 0.36", "Si#6": "0.19 -0.39 0.25", "Si#7": "-0.18 0.41 0.29", "C#8": "0.29 0.17 0.26"}, "changes_of_bonds_with_those_moves": {"N#2–C#3": 0.24, "N#2–Si#4": 0.55, "N#2–Si#5": 0.86}}], "light_atoms_in_r²SCAN": [{"atom": "H#1", "neighbours_Å": {"C#3": 1.094}, "principal_axes": [{"axis": "-0.59 -0.34 -0.73", "force_constant_eV/Å²": 30.5, "own_wavenumber_cm⁻¹": 2868, "quartiles_cm⁻¹": [2970, 2970, 2970]}, {"axis": "-0.64 -0.36 0.68", "force_constant_eV/Å²": 7.96, "own_wavenumber_cm⁻¹": 1466, "quartiles_cm⁻¹": [1520, 1520, 1520]}, {"axis": "0.49 -0.87 0.00", "force_constant_eV/Å²": 4.32, "own_wavenumber_cm⁻¹": 1080, "quartiles_cm⁻¹": [1120, 1120, 1120]}], "harmonic_zero_point_energy_saved_by_D_meV": 96}, {"atom": "N#2", "neighbours_Å": {"C#3": 1.409, "Si#4": 1.688, "Si#5": 1.694}, "principal_axes": [{"axis": "0.84 0.48 0.26", "force_constant_eV/Å²": 59.1, "own_wavenumber_cm⁻¹": 1071, "quartiles_cm⁻¹": [690, 1050, 1290]}, {"axis": "-0.23 -0.13 0.96", "force_constant_eV/Å²": 42.2, "own_wavenumber_cm⁻¹": 906, "quartiles_cm⁻¹": [510, 1050, 1050]}, {"axis": "0.50 -0.87 0.00", "force_constant_eV/Å²": 5.6, "own_wavenumber_cm⁻¹": 330, "quartiles_cm⁻¹": [240, 260, 360]}]}], "bonds_by_method_Å": {"H#1–C#3": {"r²SCAN": 1.094, "HSE06": 1.097, "PBEsol": 1.114, "RPBE": 1.105}, "N#2–C#3": {"r²SCAN": 1.409, "HSE06": 1.404, "PBEsol": 1.405, "RPBE": 1.412}}, "host_crystal": {"primitive_cell_Å": ["3.0779 0.0000 0.0000", "-1.5390 2.6655 0.0000", "0.0000 0.0000 10.0772"], "supercell_matrices": {"96 sites": [[4, 2, 0], [-2, 2, 0], [1, 2, 1]]}}, "run_times": ["r²SCAN relaxation, force constants and local modes, in VASP, in the small cell (98 atoms): 4,201 s on 16 vCPUs (AMD EPYC).", "HSE06 relaxation and displacements, in VASP, in the small cell (98 atoms): 1,014 s on 32 vCPUs (AMD EPYC).", "PBEsol relaxation and displacements, in VASP, in the small cell (98 atoms): 372 s on 16 vCPUs (AMD EPYC).", "RPBE relaxation and displacements, in VASP, in the small cell (98 atoms): 363 s on 16 vCPUs (AMD EPYC).", "r²SCAN single point at another spin, in VASP, in the small cell (98 atoms): 202 s on 16 vCPUs (AMD EPYC)."]}